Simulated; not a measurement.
{"material": "I4₁md NbP(001) on Fd-3m MgSc₂S₄(100)", "family": "metals on semiconductors and insulators", "design": {"substrate": "MgSc2S4", "film": "NbP", "fit": 1}, "method": "One abrupt interface between two stoichiometric slabs in vacuum, at 0 K, with the film strained to the substrate. The bulk runs that line the slabs up are on that build too, but HSE06's edges are from an earlier one, and keep the places that they have there against the middle of r²SCAN+rVV10's gap. Indices are on the axes of each space group's standard setting. Each crystal was relaxed beforehand in r²SCAN+rVV10 in VASP. The learned potential PET-MAD ranked its faces and endings, and with D3 chose the arrangement, and but for magnetic metals and some other magnets set the film's thinning and inner displacements and each slab's far face, which DFT holds as they are. On earlier builds of our DFT code (PAW, 480 eV, dipole correction), r²SCAN+rVV10 first relaxed up to 6 Å on each side of the interface, and the same atoms of each slab alone, for up to three pairs of endings. The reported pair is the one that then had the highest work of separation less the cost of its two cuts, which is the potential's. The (001) of NbP is cut with its metal outermost. Wherever its bare slab's outer plane isn't yet wholly of P, the method starts that slab again with its outer bilayer slid and turned over, so that each Nb lies over an atom of P in the next bilayer, and each P over one of Nb. The film is then joined to the substrate again. PET-MAD, with D3, tries 48 placings of the two relaxed slabs as rigid bodies, though not with the film mirrored, which would differ here, and r²SCAN+rVV10 relaxes the best. That cell ends 0.16 J/m² below the first, so it's reported, and its positions from the learned potential are that placing's. In the reported joined cell, NbP's outer plane is wholly of P. The other bare slab is the search's own, and may not be its lowest. Band edges are those of the unstrained bulk crystals in HSE06, plus any spin–orbit shift, lined up by the atoms' potentials in each slab's middle, and followed to the interface along any field there.", "check_against_measurements": {"summary": "The barriers were compared with published measurements on 249 pairs, whatever face was measured and with a pair's two barriers related by its measured gap, and were 0.45 eV off for electrons and 0.53 for holes (root mean square), with the largest misses on wide gaps. Their differences between two substrates under one metal beat predicting none, though for electrons only narrowly without the gaps of over 5 eV, but those between two metals on one substrate didn't: they were 0.44 eV off against 0.38, though 70% of those measured at 0.2 eV or more had the right sign. The works were compared with those of 62 pairs, mostly from liquid drops on ceramics or glass and then raised by 28% (the median by which the solid metals' calculated surface energies exceed their liquids' measured surface tensions), and were 0.76 J/m² too high on average, most of all on nitrides, SiC and diamond, and their differences were worse than predicting none (1.04 against 0.54 J/m²). The dipole is unchecked. Where two metals' barriers were calculated to differ by 0.65 eV or more, the measured difference was typically a third of that, so a ranking of metals is the calculation's, and may not hold in real contacts. The 25 electron barriers that were calculated at 0.6 eV or less, with 1.5 eV or more for holes, were 0.5 eV too low on average. About a fifth of the library was added after this comparison: most of its magnets, ordered alloys and semimetals, every crystal of over 24 atoms, and those with Pr, Nd or a noble gas. Eleven electron barriers with those metals, seven of them Cr's, were then 0.77 eV off, or 0.43 without Cr on BN, which was 2.2 eV too low. Three more were stopped unfinished.", "properties": {"electron barrier": {"bar": "missed, with an error in a change of substrate of 0.63 eV, against a bar of 0.40 and 1.31 for predicting no change", "least_change_taken_as_resolved": "0.65 eV"}, "hole barrier": {"bar": "missed, with an error in a change of substrate of 0.80 eV, against a bar of 0.40 and 1.71 for predicting no change", "least_change_taken_as_resolved": "0.8 eV"}}, "failed": {"a barrier's change between two metals on one substrate": "an error of 0.44 eV, against a bar of 0.40 and 0.38 for predicting no change", "work of separation": "an error in a change of 1.04 J/m², against a bar of 0.45 and 0.54 for predicting no change"}}, "known_limit": "Against measurements of liquid metals on crystals with a gap, this method's works of separation did worse than predicting no change. They are those of ideal, clean faces, and can be many times the measured ones, above all on diamond, SiC and nitrides. Our DFT code often warns that a k-mesh, which is shifted off Γ, lacks the crystal's symmetry. For 107 bulk crystals with that warning, the HSE06 gaps were within 0.1 eV of VASP's. Its effect on the slabs is untested.", "warnings": ["Nothing tests how far the two crystals would react in time, or whether this interface could be grown. Other faces, endings or oxygen contents can give very different values."], "caution": "Some of these results are doubtful; see the notes after them.", "substrate": {"formula": "MgSc2S4", "space_group": "Fd-3m", "lattice_lengths_A": [10.634, 10.634, 10.634], "face": "(100)", "cells_in_the_ending": 1, "outer_planes_before_relaxing": "ScS₂, Mg at 1.4 Å, Sc₂S₄ at 2.7 Å (the cut goes through a plane of Sc₂S₄, and leaves it partly filled, with ScS₂)", "on_the_relaxed_bare_face": "each element's outermost atom lies at a depth of 0.0 Å for S, 1.3 Å for Sc and 1.5 Å for Mg", "hse06_gap_eV": 2.61, "r2scan_rvv10_gap_without_spin_orbit_coupling_eV": 1.96, "spin_orbit_coupling_included": false, "bare_ionisation_energy_eV": 7.74, "bare_electron_affinity_eV": 5.13}, "film": {"formula": "NbP", "space_group": "I4_1md", "lattice_lengths_A": [3.334, 3.334, 11.399], "face": "(001)", "cells_in_the_ending": 1, "outer_planes_before_relaxing": "Nb, P at 0.9 Å, Nb at 2.8 Å", "on_the_relaxed_bare_face": "each element's outermost atom lies at a depth of 0.0 Å for P and 0.8 Å for Nb", "note": "The lattice lengths are the unstrained crystal's, and the bare levels the strained film's.", "bare_work_function_eV": 4.59}, "fit": "5 cells of NbP(001) on 1 of MgSc₂S₄(100), with [120] along [011], in 56.5 Å² and 99 atoms; the film is strained by +0.9% and +0.9% in the plane and −0.7% along its normal", "values": {"electron_barrier_eV": null, "hole_barrier_eV": null, "work_of_separation_J_per_m2": null, "shortest_distance_across_A": null, "interface_dipole_eV": null}, "standard_errors": {"electron_barrier_eV": null, "hole_barrier_eV": null, "interface_dipole_eV": null}, "definitions": {"electron_barrier_eV": "The substrate's conduction edge less the Fermi level.", "hole_barrier_eV": "The Fermi level less the substrate's valence edge.", "work_of_separation_J_per_m2": "The energy to part the interface into two relaxed slabs, with the film still strained.", "shortest_distance_across_A": "The shortest distance between an atom of the substrate and one of the film.", "interface_dipole_eV": "How far joining raises the film's levels against the substrate's, from where a common vacuum level puts them.", "standard_errors": "Rough allowances for a field in a slab, charge in r²SCAN's bands or a semimetal's gap on the k-mesh. They aren't statistical, and leave out the method's own error."}, "search": ["MgSc₂S₄ ends, before relaxing and in one cell of its face, in ScS₂, Mg at 1.4 Å, Sc₂S₄ at 2.7 Å (the cut goes through a plane of Sc₂S₄, and leaves it partly filled, with ScS₂)", "NbP ends, before relaxing and in one cell of its face, in Nb, P at 0.9 Å, Nb at 2.8 Å"], "other_endings": [], "bonding": null, "structure": {"cell_A": [[7.52, 0.0, 0.0], [0.0, 7.52, 0.0], [0.0, 0.0, 48.0]], "symbols": "S Sc S Mg S S Sc Sc S S Mg S S Sc Sc S S Mg S S Sc Sc S S Mg S S Sc Sc S S Mg S S Sc Sc S S Mg S S Sc Sc S S Mg S Sc S P Nb P Nb P Nb P Nb P Nb P Nb P Nb P Nb P Nb P Nb P Nb P Nb P Nb P Nb P Nb P Nb P Nb P Nb P Nb P Nb P Nb P Nb P Nb P Nb P Nb", "substrate_atoms": 49, "positions_from_the_learned_potential_A": [[5.63, 0.38, 7.39], [3.73, 0.36, 8.68], [1.78, 1.71, 8.13], [7.42, 0.27, 8.91], [3.67, 5.58, 10.07], [3.92, 1.96, 10.64], [1.82, 3.39, 10.16], [5.59, 3.92, 10.63], [7.28, 2.04, 10.64], [0.04, 5.49, 10.31], [3.81, 7.32, 11.88], [5.8, 3.9, 13.09], [1.83, 3.77, 12.86], [0.12, 5.68, 13.0], [0.02, 1.95, 13.11], [1.79, 0.05, 13.16], [5.83, 7.51, 13.17], [3.76, 3.76, 14.4], [0.0, 1.77, 15.65], [0.0, 5.75, 15.65], [5.64, 0.0, 15.73], [1.88, 0.0, 15.73], [3.76, 5.75, 15.8], [3.76, 1.77, 15.8], [0.0, 3.76, 17.06], [1.99, 0.0, 18.31], [5.53, 0.0, 18.31], [3.76, 1.88, 18.38], [3.76, 5.64, 18.38], [5.53, 3.76, 18.46], [1.99, 3.76, 18.46], [0.0, 0.0, 19.71], [3.71, 5.55, 20.95], [3.76, 2.07, 20.94], [1.81, 3.79, 21.0], [5.6, 3.88, 21.12], [7.38, 2.04, 21.04], [7.51, 5.59, 21.26], [3.98, 0.06, 22.23], [5.78, 3.81, 23.8], [1.72, 3.52, 23.47], [0.37, 5.59, 23.96], [7.36, 1.84, 23.5], [1.8, 0.16, 23.46], [5.69, 7.44, 24.05], [3.48, 3.67, 25.22], [2.01, 5.53, 26.0], [3.38, 7.48, 25.43], [3.37, 1.87, 26.71], [2.66, 0.25, 40.61], [1.91, 2.5, 39.74], [4.16, 7.01, 37.81], [3.41, 1.75, 36.85], [3.4, 5.51, 34.97], [2.65, 0.24, 34.04], [1.9, 6.26, 32.15], [1.15, 0.99, 31.3], [5.66, 2.5, 28.6], [4.91, 4.76, 29.43], [4.16, 3.26, 40.61], [3.41, 5.51, 39.74], [5.66, 2.5, 37.81], [4.91, 4.76, 36.85], [4.91, 1.0, 34.97], [4.15, 3.25, 34.04], [3.4, 1.75, 32.15], [2.65, 4.0, 31.3], [2.65, 4.0, 28.6], [6.41, 0.24, 29.43], [7.17, 1.75, 40.61], [6.42, 4.01, 39.74], [1.15, 1.0, 37.81], [0.4, 3.25, 36.85], [0.4, 7.01, 34.97], [7.16, 1.75, 34.04], [6.41, 0.24, 32.15], [5.66, 2.5, 31.3], [7.16, 5.51, 28.6], [0.4, 3.25, 29.43], [1.15, 4.76, 40.61], [0.4, 7.02, 39.74], [2.66, 4.01, 37.81], [1.9, 6.26, 36.85], [1.9, 2.5, 34.97], [1.15, 4.75, 34.04], [0.4, 3.25, 32.15], [7.16, 5.51, 31.3], [1.15, 1.0, 28.6], [3.4, 1.75, 29.43], [5.66, 6.26, 40.61], [4.91, 1.0, 39.74], [7.17, 5.51, 37.81], [6.42, 0.25, 36.85], [6.41, 4.0, 34.97], [5.66, 6.26, 34.04], [4.91, 4.76, 32.15], [4.15, 7.01, 31.3], [4.16, 7.01, 28.6], [1.9, 6.26, 29.43]], "relaxed_positions_A": [[5.63, 0.38, 7.39], [3.73, 0.36, 8.68], [1.78, 1.71, 8.13], [7.42, 0.27, 8.91], [3.67, 5.58, 10.07], [3.92, 1.96, 10.64], [1.82, 3.39, 10.16], [5.59, 3.92, 10.63], [7.28, 2.04, 10.64], [0.04, 5.49, 10.31], [3.81, 7.32, 11.88], [5.8, 3.9, 13.09], [1.83, 3.77, 12.86], [0.12, 5.68, 13.0], [0.02, 1.95, 13.11], [1.79, 0.05, 13.16], [5.83, 7.51, 13.17], [3.76, 3.76, 14.4], [0.0, 1.77, 15.65], [0.0, 5.75, 15.65], [5.64, 0.0, 15.73], [1.88, 0.0, 15.73], [3.76, 5.75, 15.8], [3.76, 1.77, 15.8], [0.0, 3.76, 17.06], [1.99, 0.0, 18.31], [5.53, 0.0, 18.31], [3.76, 1.88, 18.38], [3.76, 5.64, 18.38], [5.53, 3.76, 18.46], [1.99, 3.76, 18.46], [0.0, 0.0, 19.71], [3.74, 5.57, 20.98], [3.77, 2.07, 20.96], [1.83, 3.81, 21.0], [5.61, 3.87, 21.11], [7.42, 2.03, 21.09], [7.51, 5.6, 21.27], [3.96, 0.08, 22.31], [5.81, 3.82, 23.83], [1.75, 3.61, 23.5], [0.29, 5.65, 23.96], [7.46, 1.84, 23.55], [1.85, 0.15, 23.6], [5.73, 7.46, 24.12], [3.58, 3.88, 25.11], [1.9, 5.56, 26.09], [3.55, 7.35, 25.68], [3.17, 1.99, 26.45], [2.62, 0.2, 40.42], [1.87, 2.46, 39.56], [4.12, 6.97, 37.63], [3.37, 1.7, 36.67], [3.37, 5.46, 34.79], [2.61, 0.2, 33.86], [1.86, 6.22, 31.96], [1.11, 0.94, 31.11], [5.65, 2.48, 28.41], [4.86, 4.68, 29.28], [4.12, 3.21, 40.42], [3.37, 5.46, 39.56], [5.63, 2.46, 37.63], [4.87, 4.71, 36.67], [4.87, 0.95, 34.79], [4.12, 3.2, 33.86], [3.37, 1.69, 31.97], [2.61, 3.96, 31.16], [2.61, 3.96, 28.58], [6.36, 0.2, 29.26], [7.13, 1.71, 40.42], [6.38, 3.96, 39.56], [1.11, 0.95, 37.63], [0.36, 3.21, 36.67], [0.36, 6.96, 34.79], [7.12, 1.7, 33.86], [6.37, 0.2, 31.97], [5.6, 2.44, 31.11], [7.09, 5.45, 28.44], [0.36, 3.21, 29.28], [1.11, 4.71, 40.42], [0.36, 6.97, 39.56], [2.62, 3.96, 37.63], [1.87, 6.21, 36.67], [1.86, 2.45, 34.79], [1.11, 4.71, 33.86], [0.35, 3.2, 31.97], [7.14, 5.47, 31.12], [1.05, 0.96, 28.44], [3.36, 1.68, 29.09], [5.63, 6.22, 40.42], [4.88, 0.95, 39.56], [7.13, 5.46, 37.63], [6.38, 0.2, 36.67], [6.37, 3.96, 34.79], [5.62, 6.21, 33.86], [4.88, 4.72, 31.97], [4.11, 6.97, 31.09], [4.18, 6.9, 28.28], [1.85, 6.21, 29.12]], "largest_force_eV_per_A": 0.062}, "notes_on_the_results": {"warnings": ["MgSc₂S₄'s bare levels, and so the dipole, are those of its partly filled plane, and may be far from a real surface's. So may the line-up, where the crystals hardly bond.", "The Fermi level has reached r²SCAN's own conduction band, whose carriers hold it back, so the barriers are less sure. The edges are read just behind the relaxed atoms.", "The joined cell has rearranged, moving an atom of S in MgSc₂S₄ by 1.9 Å and an atom of Nb in NbP by 2.0 Å, and another search could end elsewhere.", "Alone, the slab of MgSc₂S₄ has rearranged, moving an atom of S by 2.0 Å, much as in the joined cell. Its bare levels are that slab's, and the work is measured against it.", "Alone, the slab of NbP has rearranged, moving an atom of Nb by 2.0 Å, much as in the joined cell. Its bare levels are that slab's, and the work is measured against it.", "The new slab is one more start, and not a search of the face's reconstructions, and the second joined cell is one more placing. A lower joined cell would have a higher work, and could have another line-up and dipole. The comparison with measurements had each search's own bare slabs and joined cell, so it doesn't test a work that is found this way."], "why_null": "Values of electron_barrier_eV, hole_barrier_eV, work_of_separation_J_per_m2, shortest_distance_across_A, interface_dipole_eV and bonding that aren't known to be sound are left out."}, "run_times": ["structure search with the learned potential PET-MAD and D3 (99 atoms): 250 s on 16 vCPUs (AMD EPYC).", "r²SCAN+rVV10 potentials and edges of a bulk crystal in our DFT code (14 atoms): 10 s on 16 vCPUs (AMD EPYC).", "HSE06 band edges of a bulk crystal in our DFT code (14 atoms): 12 s on 16 vCPUs (AMD EPYC).", "r²SCAN+rVV10 relaxation of a slab in our DFT code, 3 runs (49 to 99 atoms): 21 to 139 s each on 16 vCPUs (AMD EPYC).", "r²SCAN+rVV10 single point of a slab in our DFT code, 3 runs (49 to 99 atoms): 23 to 120 s each on 16 vCPUs (AMD EPYC).", "r²SCAN+rVV10 single point of a slab in our DFT code, 5 runs (49 to 99 atoms): 25 to 410 s each on 8 vCPUs (AMD EPYC, Intel Xeon).", "potentials and band edges of a bulk crystal in our DFT code, in r²SCAN+rVV10 (14 atoms): 13 s on 16 vCPUs (Intel Xeon).", "r²SCAN+rVV10 relaxation of a slab in our DFT code, 2 runs (50 to 99 atoms): 47 to 223 s each on 8 vCPUs (AMD EPYC, Intel Xeon).", "search of a film's placings with the learned potential PET-MAD and D3 (99 atoms): 64 s on 16 vCPUs (AMD EPYC).", "HSE06 band edges of MgSc₂S₄, at listed points and over the zone, in our DFT code (14 atoms): 20 s on 16 vCPUs (Intel Xeon)."]}